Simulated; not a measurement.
{"property": "how strain changes a point defect's energies", "host": "zinc-blende GaAs", "formula": "GaAs", "defect": "Si on a site of Ga paired with an interstitial H", "symbol": "Si_Ga–H_i", "method": "Plane-wave PAW DFT, in a supercell of 256 sites with one k-point away from Γ, Gaussian smearing of 0.01 eV and no symmetry, at 0 K and without vibrations, dispersion or spin–orbit coupling. Each charge starts from its own lowest site, structure and spin, which a search of many sites, rebonded shapes and random moves had found in r²SCAN and HSE06, without strain and with an older build. HSE06 relaxed the atoms to 0.005 eV/Å without strain, and to 0.01 at each strain of the series. DD-r²SCAN and r²SCAN each moved the atoms again, without strain. Each method has its own lattice and elastic constants, and its cutoff's middle is 510 eV in HSE06, 570 eV in DD-r²SCAN and 570 eV in r²SCAN. DD-r²SCAN is a dielectric-dependent global hybrid on r²SCAN, whose 8.6% of exact exchange is the inverse of r²SCAN's optical permittivity. G₀W₀ gives only the slope of the host's gap, on r²SCAN's orbitals and lattice and among 6×6×6 k-points, and warned that its gap or screening isn't converged. Each relaxed cell was searched for lower electronic states. A strained one starts from the unstrained structure and magnetic order, so another form may come lower under strain. Dipoles come from the stress less the perfect supercell's, averaged over the defect's own symmetry. Charged formation energies have Kumagai and Oba's correction, with r²SCAN's static permittivity and its slope in the strain. Their dipoles take the band edge's own slope, in place of the program's estimated offset.", "known_error": "Against measurements, and as a share of their mean size, HSE06 missed the volumes of 12 dopants in Si, Ge, GaAs and diamond by 20% on average, the pressure shifts of 16 levels in Si, Ge, GaAs and InP by 19%, and the traceless dipoles of 6 defects in Si and diamond by 26%, with every clear sign right. Most of those levels' shifts are largely the band's own. No other host was checked, and so no oxide or nitride.", "definitions": "Strain and stress are positive in tension. The conventional cell's a lies along x and its b in the plane of x and y, and tensors are listed as xx, yy, zz, yz, xz and xy. The elastic dipole is minus the formation energy's slope in the strain, with the atoms' chemical potentials fixed. The relaxation volume is that energy's slope in the pressure, where 1 Å³ is 6.24 meV/GPa. It's the crystal's change of volume at a fixed number of sites. An atom's listed neighbours are only its nearest, and may leave out bonds that are over about a tenth longer. A charged defect's values depend on where its electrons go, and have the Fermi level tied to the valence band's top unless they name the conduction band. Where a strain splits either edge, dipoles and slopes take its mean, while the series takes the highest valence state and the lowest conduction one. Under biaxial strain the crystal is a film on the named plane with a free face, and under uniaxial stress a bar along the named direction with free sides, both by linear elasticity. Slopes are for the printed orientation under each equivalent plane or direction. The series takes at each sign the one that lowers the energy most, as if the defect could turn. Each charge is oriented and turned by itself, so the difference of two charges' printed slopes needn't be a level's.", "notes": ["In HSE06's lowest form at the charge +2, the H that has 1 As at 1.53 Å also has 1 Ga at 1.96 Å, at the bond's other end.", "At the charge +2: In the search this pair lay above its separated parts at every Fermi level, so it isn't bound, and would last only while they can't move."], "host_crystal": {"space_group": "F-43m", "a_b_c_Å": {"HSE06": [5.683, 5.683, 5.683], "DD-r²SCAN": [5.658, 5.658, 5.658], "r²SCAN": [5.668, 5.668, 5.668]}, "volume_per_atom_Å3": {"HSE06": 22.95, "DD-r²SCAN": 22.64, "r²SCAN": 22.76}, "bulk_modulus_GPa": {"HSE06": 72, "DD-r²SCAN": 75, "r²SCAN": 72}, "elastic_constants_in_HSE06_GPa": {"C11": 117, "C12": 50, "C44": 60}, "band_gap_eV": {"HSE06": 1.29, "DD-r²SCAN": 1.4, "r²SCAN": 0.96}, "gap_under_pressure_meV_per_GPa": {"HSE06": 118.0, "DD-r²SCAN": 113.3, "r²SCAN": 110.7, "G₀W₀": 123.9}, "dipole_to_add_per_unit_charge_for_the_conduction_band_in_HSE06_eV": [8.5, 8.5, 8.5, 0.0, 0.0, 0.0]}, "states": [{"charge": 2, "net_spin_μB": 0, "structure_in_HSE06": {"point_group_within_0.04_Å": "m", "in_words": "One Si has 4 As at 2.37 to 2.40 Å, and lies 0.15 Å from a site of Ga, which in the perfect crystal has 4 neighbours at a mean 2.46 Å. One H lies between the sites, with 1 As at 1.53 Å. The host's other largest moves are Ga by 0.59 Å and As by 0.41 Å.", "nearest_atoms_Å": ["H 0.28 1.02 -1.02", "Si -0.28 -1.02 1.02", "As 1.33 0.24 -0.24", "Ga -0.58 2.27 -2.27", "As 1.14 -2.37 2.37", "As -1.64 -2.32 -0.45", "As -1.64 0.45 2.32"]}, "Bader_charges_and_volumes_in_HSE06": "Si +1.25 e and 14.4 Å³; H -0.31 e and 7.6 Å³; the perfect host's As -0.81 e and 29.4 Å³; the perfect host's Ga +0.81 e and 16.5 Å³", "elastic_dipole_eV": {"HSE06": [4.5, 5.7, 5.7, -1.9, 1.0, -1.0], "DD-r²SCAN": [5.0, 6.1, 6.1, -1.9, 1.0, -1.0], "r²SCAN": [5.0, 6.1, 6.1, -1.8, 1.0, -1.0]}, "relaxation_volume_Å3": {"HSE06": 11.9, "DD-r²SCAN": 12.3, "r²SCAN": 12.7}, "relaxation_volume_with_the_Fermi_level_at_the_conduction_band_Å3": {"HSE06": 49.7, "DD-r²SCAN": 48.6, "r²SCAN": 48.1}, "slopes_of_the_formation_energy": {"meV_per_%_of_biaxial_strain": {"(0 0 1), (0 1 0)": {"HSE06": -54, "DD-r²SCAN": -59, "r²SCAN": -59}, "(1 0 0)": {"HSE06": -77, "DD-r²SCAN": -80, "r²SCAN": -79}}, "meV_per_%_of_strain_under_uniaxial_stress": {"[1 1 0], [1 0 -1]": {"HSE06": -16, "DD-r²SCAN": -18, "r²SCAN": -19}, "[1 -1 0], [1 0 1]": {"HSE06": -37, "DD-r²SCAN": -39, "r²SCAN": -39}, "[0 1 1]": {"HSE06": -18, "DD-r²SCAN": -20, "r²SCAN": -21}, "[0 1 -1]": {"HSE06": -57, "DD-r²SCAN": -58, "r²SCAN": -57}}}}, {"charge": 0, "net_spin_μB": 0, "structure_in_HSE06": {"point_group_within_0.04_Å": "3m", "in_words": "One Si has 1 H at 1.53 Å, 3 As at 2.38 Å and 1 As at 2.83 Å, and lies 0.64 Å from a site of Ga, which in the perfect crystal has 4 neighbours at a mean 2.46 Å. One H lies between the sites, with 1 Si at 1.53 Å.", "nearest_atoms_Å": ["Si -0.44 -0.44 -0.44", "H 0.44 0.44 0.44", "As 0.62 0.62 -2.29", "As 0.63 -2.29 0.63", "As -2.29 0.63 0.63", "As -2.07 -2.07 -2.08"]}, "Bader_charges_and_volumes_in_HSE06": "Si +1.66 e and 11.6 Å³; H -0.71 e and 7.5 Å³", "elastic_dipole_eV": {"HSE06": [-0.7, -0.7, -0.7, -0.3, -0.3, -0.3], "DD-r²SCAN": [-0.3, -0.3, -0.3, -0.4, -0.4, -0.4], "r²SCAN": [-0.3, -0.3, -0.3, -0.4, -0.4, -0.4]}, "relaxation_volume_Å3": {"HSE06": -1.5, "DD-r²SCAN": -0.7, "r²SCAN": -0.6}, "slopes_of_the_formation_energy": {"meV_per_%_of_biaxial_strain": {"(0 0 1), (0 1 0), (1 0 0)": {"HSE06": 8, "DD-r²SCAN": 4, "r²SCAN": 3}}, "meV_per_%_of_strain_under_uniaxial_stress": {"[1 1 0], [0 1 1], [1 0 1]": {"HSE06": 6, "DD-r²SCAN": 6, "r²SCAN": 5}, "[1 -1 0], [1 0 -1], [0 1 -1]": {"HSE06": 1, "DD-r²SCAN": -2, "r²SCAN": -2}}}}], "levels": [{"transition": "(+2/0)", "above_the_valence_band_eV": {"HSE06": 0.27, "DD-r²SCAN": 0.21, "r²SCAN": 0.03}, "growth_of_its_distance_from_the_valence_band_meV_per_GPa": {"HSE06": -42, "DD-r²SCAN": -41, "r²SCAN": -41}, "growth_of_its_distance_from_the_conduction_band_meV_per_GPa": {"HSE06": 160, "DD-r²SCAN": 154, "r²SCAN": 152}}], "agreement_of_the_methods": "Each of the defect's volumes and slopes has 3 methods. Of the 11 that aren't close to zero, they agree on every sign, and their range is a median 6% of the largest size. They agree on the order of the charges' volumes.", "series_in_HSE06": {"hydrostatic_pressure": {"volume_change_%": [-1.5, 0.0, 1.5], "pressure_GPa": [1.12, 0.0, -1.04], "band_gap_eV": [1.413, 1.285, 1.158], "charge_+2": {"change_in_formation_energy_meV": [82, 0, -78], "the_same_at_the_conduction_band_meV": [337, 0, -333], "mean_distance_from_Si_to_its_4_nearest_As_Å": [2.377, 2.387, 2.398], "mean_distance_from_H_to_its_1_nearest_As_Å": [1.528, 1.53, 1.532]}, "charge_0": {"change_in_formation_energy_meV": [-11, 0, 9], "mean_distance_from_Si_to_its_1_nearest_H_Å": [1.533, 1.531, 1.528], "mean_distance_from_H_to_its_1_nearest_Si_Å": [1.533, 1.531, 1.528]}, "(+2/0)_above_the_valence_band_eV": [0.221, 0.268, 0.311]}, "biaxial_strain_on_(0 0 1)_unless_another_is_named": {"strain_%": [-2.0, -1.0, 0.0, 1.0, 2.0], "stress_GPa": [-2.67, -1.29, 0.0, 1.2, 2.32], "volume_change_per_unit_strain": 1.15, "band_gap_eV": [1.393, 1.343, 1.285, 1.115, 0.947], "rise_of_the_valence_top_beyond_its_mean_slope_meV": [83, 39, 0, 72, 139], "what_spin–orbit_coupling_would_add_to_that_rise_meV": [1, 0, 0, -30, -49], "charge_+2": {"plane": ["(0 0 1)", "(0 0 1)", null, "(1 0 0)", "(1 0 0)"], "change_in_formation_energy_meV": [258, 128, 0, 65, 119], "the_same_at_the_conduction_band_meV": [474, 244, 0, -275, -557], "mean_distance_from_Si_to_its_4_nearest_As_Å": [2.371, 2.379, 2.387, 2.394, 2.401], "mean_distance_from_H_to_its_1_nearest_As_Å": [1.529, 1.53, 1.53, 1.532, 1.534]}, "charge_0": {"change_in_formation_energy_meV": [-18, -8, 0, 7, 13], "mean_distance_from_Si_to_its_1_nearest_H_Å": [1.533, 1.532, 1.531, 1.529, 1.527], "mean_distance_from_H_to_its_1_nearest_Si_Å": [1.533, 1.532, 1.531, 1.529, 1.527]}, "(+2/0)_above_the_valence_band_eV": [0.129, 0.199, 0.268, 0.239, 0.214]}, "uniaxial_stress_along_[1 1 0]_unless_another_is_named": {"strain_%": [-1.0, 0.0, 1.0], "stress_GPa": [-1.25, 0.0, 1.19], "volume_change_per_unit_strain": 0.56, "band_gap_eV": [1.271, 1.285, 1.201], "rise_of_the_valence_top_beyond_its_mean_slope_meV": [60, 0, 34], "what_spin–orbit_coupling_would_add_to_that_rise_meV": [-25, 0, -7], "charge_+2": {"direction": ["[1 1 0]", null, "[0 1 -1]"], "change_in_formation_energy_meV": [135, 0, 9], "the_same_at_the_conduction_band_meV": [106, 0, -159], "mean_distance_from_Si_to_its_4_nearest_As_Å": [2.384, 2.387, 2.39], "mean_distance_from_H_to_its_1_nearest_As_Å": [1.53, 1.53, 1.532]}, "charge_0": {"direction": ["[1 1 0]", null, "[1 -1 0]"], "change_in_formation_energy_meV": [-8, 0, 0], "mean_distance_from_Si_to_its_1_nearest_H_Å": [1.533, 1.531, 1.531], "mean_distance_from_H_to_its_1_nearest_Si_Å": [1.533, 1.531, 1.531]}, "(+2/0)_above_the_valence_band_eV": [0.196, 0.268, 0.263]}}, "run_times": ["HSE06 relaxation and search for lower states of the perfect supercell, in the DFT code (256 atoms): 126 s on one H200.", "HSE06 relaxation and search for lower states, in the DFT code, 2 runs (257 atoms): 142 to 155 s each on one H100.", "HSE06 relaxations and searches for lower states under strain of the perfect supercell, in the DFT code (256 atoms): 252 s on one H100.", "HSE06 relaxations and searches for lower states under strain of the perfect supercell, in the DFT code, 5 runs (256 atoms): 242 to 463 s each on one H200.", "HSE06 relaxations and searches for lower states under strain, in the DFT code, 2 runs (257 atoms): 1,114 to 1,152 s each on one H100.", "DD-r²SCAN relaxation and search for lower states of the perfect supercell, in the DFT code (256 atoms): 180 s on one H100.", "DD-r²SCAN relaxation and search for lower states, in the DFT code, 2 runs (257 atoms): 194 to 210 s each on one H100.", "r²SCAN relaxation and search for lower states of the perfect supercell, in the DFT code (256 atoms): 332 s on 32 vCPUs (AMD EPYC).", "r²SCAN relaxation and search for lower states, in the DFT code, 2 runs (257 atoms): 744 to 855 s each on 32 vCPUs (AMD EPYC 9755)."]}